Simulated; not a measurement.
{"formula": "FrGeAt3", "space_group": "R3m", "property": "effective masses", "method": {"name": "r²SCAN+rVV10 without spin–orbit coupling or phonons, as the bare bands' conductivity masses, averaged over each edge's carriers at 300 K", "program": "The DFT code and BoltzTraP2 26.3.1"}, "notes": ["A carrier's mass is the harmonic mean over directions.", "The distance to the next band is the least at one k-point, among the states within 0.1 eV of the edge.", "Spin–orbit coupling on its heavy atoms can change the masses markedly.", "Coordinates of k are in the reciprocal axes of the conventional cell.", "The remaining notes are on the crystal's structure and ground state.", "Nearly all the compounds of At and Fr from which the hull is built are copies of like elements' compounds, so a missing competing phase is likelier than usual.", "Spin–orbit coupling, left out unless a result names it, is strong in At. In our r²SCAN tests it raised four astatides' formation energies by 0.2 eV per At atom, lowered KAtF₄'s by as much, and narrowed the astatides' gaps by up to 0.9 eV.", "The ground state's two gaps alone don't show whether spin–orbit coupling has inverted the bands.", "With spin–orbit coupling a gap in r²SCAN+rVV10 is usually too narrow, unless the bands are inverted, so it needn't be nearer the real one than the gap without."], "caution": "Some of these results are doubtful; see the notes after them.", "structure": {"cell": {"a": 8.539, "c": 10.837}, "sites": [["Fr", "3a", 0, 0, 0], ["Ge", "3a", 0, 0, 0.4598], ["At", "9b", 0.1678, 0.8322, 0.3323]], "relaxed_in": "r²SCAN+rVV10", "starting_structure": "a guess, made by putting other elements into another crystal's structure, with its cell estimated from like compounds, by learned potentials and a fit to DFT's volumes"}, "values": {"electron_mass_mₑ": 0.23, "electron_masses_by_direction_mₑ": {"in the ab plane": 0.34, "along c": 0.14}, "electron_density_of_states_mass_mₑ": 0.49, "effective_density_of_conduction_states_at_300_K_per_cm3": 8.5e+18, "conduction_bottom_at": "near k = (0.03, 0.93, 0.5)", "distance_to_the_next_conduction_band_eV": 0.3, "hole_mass_mₑ": 0.17, "hole_masses_by_direction_mₑ": {"in the ab plane": 0.26, "along c": 0.099}, "hole_density_of_states_mass_mₑ": 0.19, "effective_density_of_valence_states_at_300_K_per_cm3": 2e+18, "valence_top_at": "zone-boundary point k = (0, 0, 1.5)", "distance_to_the_next_valence_band_eV": 0.84}, "ground_state": {"method": "r²SCAN+rVV10", "program": "dft", "energy_above_hull_meV_per_atom": 0, "magnetic_order": "none"}, "notes_on_the_results": {"notes": ["Spin–orbit coupling may invert these bands, which would make these masses false.", "The remaining notes are on the crystal's structure and ground state.", "At its size, the gap in r²SCAN+rVV10 is typically 20 to 40% too narrow, by our tests, and can be under half the real one."], "on_the_method": {"known_error": "Spin–orbit coupling takes much of this crystal's gap, so these masses can be far off, which our tests don't cover."}}, "run_times": {"this_property": ["r²SCAN+rVV10 single point with band energies, 2 runs (5 atoms, 108 k-points): 38 s (bands at 35 k-points) and 70 s (bands at 118 k-points) on 4 vCPUs (Intel Xeon).", "r²SCAN+rVV10 single point with band energies, 4 runs (5 atoms, 108 k-points): from 36 s (bands at 259 k-points) to 58 s (bands at 320 k-points) on 16 vCPUs (Intel Xeon), summing to 2.8 min.", "BoltzTraP2, band interpolation and Boltzmann transport (5 atoms, 4 bands, 624 irreducible k-points): 12 s on 4 vCPUs (Intel Xeon).", "Together these used 53 vCPU-minutes."]}}